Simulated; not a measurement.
{"series": "O in elemental metals, between the sites", "what_changes": "the host", "about": "These values are gathered from the members' own records, and the series may have further members that aren't given here. A pair of members is compared in the methods that have both. The methods disagree on it if two put it in opposite orders, each by more than any stated margin, and it's otherwise too close to tell if one is within that margin. Signs are counted likewise. A percentage is null where the mean size is within the margin. Agreement between methods doesn't show that they're right.", "quantities": [{"quantity": "the static solution energy from the guest's element, in eV", "methods_and_checks": [{"for": ["Al", "Ti", "V", "Cu", "Zr", "Nb", "Mo", "Ru", "Rh", "Pd", "Ag", "Hf", "Ta", "β-Ta", "W", "β-W", "Re", "Os", "Ir", "Pt", "Au"], "about": "The guest's element is taken as O₂ gas. Calculated in VASP, in an ideal crystal, at r²SCAN's structures, which began from learned potentials' searches. The other methods are single points. A check against measurements of B, C, N or O in metals missed our marks for the heats of solution."}, {"for": ["Co", "fcc Co", "Ni"], "about": "The guest's element is taken as O₂ gas. Calculated in VASP, in an ideal crystal, at RPBE's structures, which began from learned potentials' searches. The other methods are single points. A check against measurements of B, C, N or O in metals missed our marks for the heats of solution."}], "members": [{"member": "Al", "note": "Its own record lists a doubt.", "r²SCAN": -3.55, "r²SCAN+rVV10": -3.64, "PBEsol": -3.47, "RPBE": -2.94}, {"member": "Ti", "r²SCAN": -6.05, "r²SCAN+rVV10": -6.19, "PBEsol": -5.84, "RPBE": -5.09}, {"member": "V", "note": "Its own record lists a doubt.", "r²SCAN": -4.79, "r²SCAN+rVV10": -4.92, "PBEsol": -4.57, "RPBE": -3.83}, {"member": "Co", "RPBE": 0.27, "r²SCAN": -0.34, "PBEsol": -0.12}, {"member": "fcc Co", "RPBE": 0.16, "r²SCAN": -0.29, "PBEsol": -0.42}, {"member": "Ni", "RPBE": 0.86, "r²SCAN": 0.65, "PBEsol": 0.47}, {"member": "Cu", "r²SCAN": 0.07, "PBEsol": 0.24, "RPBE": 0.46}, {"member": "Zr", "r²SCAN": -6.03, "r²SCAN+rVV10": -6.17, "PBEsol": -5.77, "RPBE": -5.07}, {"member": "Nb", "r²SCAN": -4.33, "r²SCAN+rVV10": -4.45, "PBEsol": -4.01, "RPBE": -3.4}, {"member": "Mo", "r²SCAN": -0.22, "r²SCAN+rVV10": -0.3, "PBEsol": -0.25, "RPBE": 0.3}, {"member": "Ru", "r²SCAN": 1.15, "r²SCAN+rVV10": 1.12, "PBEsol": 1.25, "RPBE": 1.56}, {"member": "Rh", "r²SCAN": 1.04, "r²SCAN+rVV10": 1.04, "PBEsol": 1.31, "RPBE": 1.42}, {"member": "Pd", "note": "Its own record lists a doubt.", "r²SCAN": 0.53, "r²SCAN+rVV10": 0.49, "PBEsol": 0.83, "RPBE": 0.95}, {"member": "Ag", "r²SCAN": 0.08, "PBEsol": 0.28, "RPBE": 0.5}, {"member": "Hf", "r²SCAN": -6.0, "r²SCAN+rVV10": -6.15, "PBEsol": -5.69, "RPBE": -4.99}, {"member": "Ta", "r²SCAN": -4.16, "r²SCAN+rVV10": -4.29, "PBEsol": -3.8, "RPBE": -3.27}, {"member": "β-Ta", "r²SCAN": -3.85, "r²SCAN+rVV10": -3.95, "PBEsol": -3.7, "RPBE": -3.09}, {"member": "W", "r²SCAN": 0.88, "r²SCAN+rVV10": 0.81, "PBEsol": 0.66, "RPBE": 1.21}, {"member": "β-W", "r²SCAN": -0.36, "r²SCAN+rVV10": -0.48, "PBEsol": -0.6, "RPBE": 0.1}, {"member": "Re", "r²SCAN": 0.02, "r²SCAN+rVV10": -0.04, "PBEsol": 0.09, "RPBE": 0.58}, {"member": "Os", "r²SCAN": 2.54, "r²SCAN+rVV10": 2.48, "PBEsol": 2.53, "RPBE": 2.89}, {"member": "Ir", "r²SCAN": 2.23, "r²SCAN+rVV10": 2.2, "PBEsol": 2.39, "RPBE": 2.59}, {"member": "Pt", "note": "Its own record lists a doubt.", "r²SCAN": 1.46, "r²SCAN+rVV10": 1.44, "PBEsol": 1.66, "RPBE": 1.79}, {"member": "Au", "r²SCAN": 1.19, "r²SCAN+rVV10": 1.16, "PBEsol": 1.34, "RPBE": 1.49}]}, {"quantity": "the static migration barrier in the easiest direction, in eV", "methods_and_checks": [{"for": ["Al", "Ti", "V", "Cu", "Zr", "Nb", "Mo", "Ru", "Rh", "Pd", "Ag", "Hf", "Ta", "β-Ta", "W", "β-W", "Re", "Os", "Ir", "Pt", "Au"], "about": "Calculated in VASP, in an ideal crystal, at r²SCAN's structures, which began from learned potentials' searches. The other methods are single points. A check against measurements of B, C, N or O in metals missed our marks for the diffusivities."}, {"for": ["Co", "fcc Co", "Ni"], "about": "Calculated in VASP, in an ideal crystal, at RPBE's structures, which began from learned potentials' searches. The other methods are single points. A check against measurements of B, C, N or O in metals missed our marks for the diffusivities."}], "members": [{"member": "Al", "note": "Its own record lists a doubt.", "r²SCAN": 1.27, "r²SCAN+rVV10": 1.27, "PBEsol": 1.08, "RPBE": 1.05}, {"member": "Ti", "r²SCAN": 2.25, "r²SCAN+rVV10": 2.3, "PBEsol": 2.2, "RPBE": 1.93}, {"member": "V", "note": "Its own record lists a doubt.", "r²SCAN": 1.3, "r²SCAN+rVV10": 1.34, "PBEsol": 1.3, "RPBE": 1.12}, {"member": "Co", "RPBE": 0.86, "r²SCAN": 0.93, "PBEsol": 1.02}, {"member": "fcc Co", "RPBE": 0.9, "r²SCAN": 1.27, "PBEsol": 1.14}, {"member": "Ni", "RPBE": 0.61, "r²SCAN": 0.57, "PBEsol": 0.81}, {"member": "Cu", "r²SCAN": 0.6, "r²SCAN+rVV10": 0.63, "PBEsol": 0.6, "RPBE": 0.45}, {"member": "Zr", "r²SCAN": 2.03, "r²SCAN+rVV10": 2.09, "PBEsol": 1.99, "RPBE": 1.73}, {"member": "Nb", "r²SCAN": 1.13, "r²SCAN+rVV10": 1.17, "PBEsol": 1.12, "RPBE": 0.96}, {"member": "Mo", "note": "Its own record lists a doubt.", "r²SCAN": 0.02, "r²SCAN+rVV10": 0.04}, {"member": "Ru", "r²SCAN": 1.15, "r²SCAN+rVV10": 1.14, "PBEsol": 1.07, "RPBE": 0.99}, {"member": "Rh", "r²SCAN": 1.53, "r²SCAN+rVV10": 1.56, "PBEsol": 1.58, "RPBE": 1.37}, {"member": "Pd", "note": "Its own record lists a doubt.", "r²SCAN": 0.78, "r²SCAN+rVV10": 0.78, "PBEsol": 0.83, "RPBE": 0.68}, {"member": "Ag", "r²SCAN": 0.51, "r²SCAN+rVV10": 0.54, "PBEsol": 0.49, "RPBE": 0.41}, {"member": "Hf", "r²SCAN": 2.23, "r²SCAN+rVV10": 2.31, "PBEsol": 2.19, "RPBE": 1.87}, {"member": "Ta", "r²SCAN": 1.05, "r²SCAN+rVV10": 1.08, "PBEsol": 1.0, "RPBE": 0.88}, {"member": "β-Ta", "r²SCAN": 1.11, "r²SCAN+rVV10": 1.11, "PBEsol": 1.07, "RPBE": 1.03}, {"member": "W", "r²SCAN": 0.15, "r²SCAN+rVV10": 0.15, "PBEsol": 0.15, "RPBE": 0.17}, {"member": "β-W", "r²SCAN": 1.2, "r²SCAN+rVV10": 1.22, "PBEsol": 1.24, "RPBE": 1.1}, {"member": "Re", "r²SCAN": 1.24, "r²SCAN+rVV10": 1.23, "PBEsol": 1.09, "RPBE": 1.07}, {"member": "Os", "note": "With vacancies in equilibrium, r²SCAN has only about 10^-2 of the guests as interstitials at 400 °C.", "r²SCAN": 1.58, "r²SCAN+rVV10": 1.57, "PBEsol": 1.47, "RPBE": 1.41}, {"member": "Ir", "note": "With vacancies in equilibrium, r²SCAN has only about 10^-4 of the guests as interstitials at 400 °C.", "r²SCAN": 2.54, "r²SCAN+rVV10": 2.55, "PBEsol": 2.36, "RPBE": 2.22}, {"member": "Pt", "note": "With vacancies in equilibrium, r²SCAN has only about 10^-4 of the guests as interstitials at 400 °C. Its own record lists a doubt.", "r²SCAN": 1.66, "r²SCAN+rVV10": 1.67, "PBEsol": 1.58, "RPBE": 1.45}, {"member": "Au", "note": "With vacancies in equilibrium, r²SCAN has only about 10^-1 of the guests as interstitials at 400 °C.", "r²SCAN": 0.55, "r²SCAN+rVV10": 0.54, "PBEsol": 0.57, "RPBE": 0.52}]}, {"quantity": "log₁₀ of a lone interstitial's diffusivity in m²/s, in the fastest direction at 400 °C, by transition-state theory with the guest's own vibrations", "methods_and_checks": [{"for": ["Al", "Ti", "V", "Cu", "Zr", "Nb", "Mo", "Ru", "Rh", "Pd", "Ag", "Hf", "Ta", "β-Ta", "W", "β-W", "Re", "Os", "Ir", "Pt", "Au"], "about": "Calculated in VASP, in an ideal crystal, at r²SCAN's structures, which began from learned potentials' searches. The other methods are single points. A check against measurements of B, C, N or O in metals missed our marks for the diffusivities."}, {"for": ["Co", "fcc Co", "Ni"], "about": "Calculated in VASP, in an ideal crystal, at RPBE's structures, which began from learned potentials' searches. The other methods are single points. A check against measurements of B, C, N or O in metals missed our marks for the diffusivities."}], "members": [{"member": "Al", "note": "Its own record lists a doubt.", "r²SCAN": -15.4, "r²SCAN+rVV10": -15.4, "PBEsol": -14.0, "RPBE": -13.7}, {"member": "Ti", "r²SCAN": -22.9, "r²SCAN+rVV10": -23.3, "PBEsol": -22.5, "RPBE": -20.5}, {"member": "V", "note": "Its own record lists a doubt.", "r²SCAN": -16.4, "r²SCAN+rVV10": -16.7, "PBEsol": -16.4, "RPBE": -15.1}, {"member": "Co", "RPBE": -12.7, "r²SCAN": -13.3, "PBEsol": -14.0}, {"member": "fcc Co", "RPBE": -13.2, "r²SCAN": -15.9, "PBEsol": -14.9}, {"member": "Ni", "RPBE": -11.0, "r²SCAN": -10.6, "PBEsol": -12.4}, {"member": "Cu", "r²SCAN": -10.8, "r²SCAN+rVV10": -11.1, "PBEsol": -10.8, "RPBE": -9.8}, {"member": "Zr", "r²SCAN": -21.3, "r²SCAN+rVV10": -21.8, "PBEsol": -21.0, "RPBE": -19.1}, {"member": "Nb", "r²SCAN": -15.2, "r²SCAN+rVV10": -15.5, "PBEsol": -15.1, "RPBE": -14.0}, {"member": "Mo", "note": "Its own record lists a doubt.", "r²SCAN": -8.3, "r²SCAN+rVV10": -8.4}, {"member": "Ru", "r²SCAN": -15.0, "r²SCAN+rVV10": -15.0, "PBEsol": -14.5, "RPBE": -13.9}, {"member": "Rh", "r²SCAN": -17.7, "r²SCAN+rVV10": -17.8, "PBEsol": -18.0, "RPBE": -16.4}, {"member": "Pd", "note": "Its own record lists a doubt.", "r²SCAN": -12.1, "r²SCAN+rVV10": -12.1, "PBEsol": -12.5, "RPBE": -11.4}, {"member": "Ag", "r²SCAN": -10.2, "r²SCAN+rVV10": -10.4, "PBEsol": -10.0, "RPBE": -9.4}, {"member": "Hf", "r²SCAN": -22.9, "r²SCAN+rVV10": -23.5, "PBEsol": -22.6, "RPBE": -20.2}, {"member": "Ta", "r²SCAN": -14.7, "r²SCAN+rVV10": -14.9, "PBEsol": -14.3, "RPBE": -13.4}, {"member": "β-Ta", "r²SCAN": -14.3, "r²SCAN+rVV10": -14.3, "PBEsol": -13.8, "RPBE": -13.5}, {"member": "W", "r²SCAN": -8.0, "r²SCAN+rVV10": -7.9, "PBEsol": -8.0, "RPBE": -8.1}, {"member": "β-W", "r²SCAN": -15.3, "r²SCAN+rVV10": -15.5, "PBEsol": -15.6, "RPBE": -14.6}, {"member": "Re", "r²SCAN": -15.6, "r²SCAN+rVV10": -15.5, "PBEsol": -14.5, "RPBE": -14.3}, {"member": "Os", "note": "With vacancies in equilibrium, r²SCAN has only about 10^-2 of the guests as interstitials at 400 °C.", "r²SCAN": -18.2, "r²SCAN+rVV10": -18.2, "PBEsol": -17.4, "RPBE": -17.0}, {"member": "Ir", "note": "With vacancies in equilibrium, r²SCAN has only about 10^-4 of the guests as interstitials at 400 °C.", "r²SCAN": -25.0, "r²SCAN+rVV10": -25.1, "PBEsol": -23.7, "RPBE": -22.6}, {"member": "Pt", "note": "With vacancies in equilibrium, r²SCAN has only about 10^-4 of the guests as interstitials at 400 °C. Its own record lists a doubt.", "r²SCAN": -18.3, "r²SCAN+rVV10": -18.3, "PBEsol": -17.7, "RPBE": -16.7}, {"member": "Au", "note": "With vacancies in equilibrium, r²SCAN has only about 10^-1 of the guests as interstitials at 400 °C.", "r²SCAN": -10.3, "r²SCAN+rVV10": -10.3, "PBEsol": -10.5, "RPBE": -10.1}], "agreement": {"margin": 0.3, "all methods": {"on_each_member's_sign": {"agree": 24, "disagree": 0}, "on_each_pair's_order": {"agree": 238, "disagree": 8, "too_close_to_tell": 27}}, "PBEsol against r²SCAN": {"on_each_member's_sign": {"agree": 23, "disagree": 0}, "on_each_pair's_order": {"agree": 224, "disagree": 4, "too_close_to_tell": 25}, "mean_difference": 0.226, "mean_absolute_difference_as_percent_of_the_mean_size": 3.5, "mean_absolute_difference_in_changes_between_members_as_percent_of_their_mean_size": 15.4}, "RPBE against r²SCAN": {"on_each_member's_sign": {"agree": 23, "disagree": 0}, "on_each_pair's_order": {"agree": 226, "disagree": 4, "too_close_to_tell": 23}, "mean_difference": 1.25, "mean_absolute_difference_as_percent_of_the_mean_size": 8.3, "mean_absolute_difference_in_changes_between_members_as_percent_of_their_mean_size": 18.9}, "r²SCAN+rVV10 against r²SCAN": {"on_each_member's_sign": {"agree": 21, "disagree": 0}, "on_each_pair's_order": {"agree": 197, "disagree": 0, "too_close_to_tell": 13}, "mean_difference": -0.148, "mean_absolute_difference_as_percent_of_the_mean_size": 1.1, "mean_absolute_difference_in_changes_between_members_as_percent_of_their_mean_size": 4.0}}}]}